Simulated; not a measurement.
{"formula": "Zr3Pd12Ag", "space_group": "P4/mmm", "property": "orbital make-up of the electronic states", "method": {"name": "r²SCAN, with Löwdin's projections of the states", "program": "our DFT code", "known_error": "In our tests on 61 crystals, our DFT code and VASP agreed within 0.05 eV on a centre and 1 point on a share nine times in ten, but another choice of orbitals often changes a share by 10 to 60% of itself, and typically moves a centre by 0.1 eV, or by 0.3 for an early metal's d and 0.7 for a metal's p."}, "notes": ["Our DFT code projects the states on free atoms' orbitals, made orthogonal by Löwdin's method, and our own script averages over energy, so counts and shares are approximate.", "A shell's centre is the mean energy of the middle 80% of its filled states, over all its element's atoms, and its marks are the means around their 10% and 90% points. Its count includes its share of the bonds, so a formally empty shell has one too.", "Energies are from the Fermi level, and states are counted down to −12 eV, or −17 for Zr 4d. A shell may have gaps between its marks, so its centre is a mean and needn't be a level. Weight in a distant band can pull a mark far out, and the centre too.", "Densities of states are of both spins, and are converged to about 5%, except beside narrow peaks and in dips. Those at the Fermi level are averaged over about 0.1 eV, so beside a steep edge they take in its tail.", "The rest of the states lies in shells that aren't named, such as most elements' outer s, or in no orbital, as between the atoms. Most metals' empty p shells aren't projected on, so their neighbours' counts and shares take in part of that weight."], "structure": {"cell": {"a": 3.988, "c": 15.995}, "sites": [["Zr", "1a", 0, 0, 0], ["Zr", "2g", 0, 0, 0.255], ["Pd", "1c", 0.5, 0.5, 0], ["Pd", "1d", 0.5, 0.5, 0.5], ["Pd", "2h", 0.5, 0.5, 0.248], ["Pd", "4i", 0, 0.5, 0.1241], ["Pd", "4i", 0, 0.5, 0.3723], ["Ag", "1b", 0, 0, 0.5]], "relaxed_in": "r²SCAN", "starting_structure": "a guess, made by putting other elements into another crystal's structure, and relaxing or resizing it with learned potentials"}, "values": {"filled_shells": {"Zr 4d": {"electrons_per_atom": 2.8, "centre_eV": -3.16, "lower_mark_eV": -5.1, "upper_mark_eV": -0.7}, "Pd 4d": {"electrons_per_atom": 9.3, "centre_eV": -2.92, "lower_mark_eV": -4.8, "upper_mark_eV": -1.0}, "Ag 4d": {"electrons_per_atom": 9.8, "centre_eV": -4.09, "lower_mark_eV": -5.1, "upper_mark_eV": -1.9}}, "states_at_the_fermi_level_per_eV_per_atom": 0.28, "mean_states_per_eV_per_atom_in_ranges_from_the_fermi_level": {"−1.5 to 0 eV": 1.01, "−0.3 to 0 eV": 0.59, "0 to 0.3 eV": 0.2, "0 to 1.5 eV": 0.3}, "shares_at_the_fermi_level_percent": {"Pd 4d": 50, "Zr 4d": 19, "Ag 4d": 2, "the rest": 29}, "states_at_the_fermi_level_per_eV_per_atom_of_its_element": {"Zr 4d": 0.27, "Pd 4d": 0.18, "Ag 4d": 0.11}}, "ground_state": {"method": "r²SCAN", "program": "our DFT code", "energy_above_hull_meV_per_atom": 0, "magnetic_order": "none"}, "notes_on_the_results": {"notes": ["Within 1.5 eV of the Fermi level the density of states, per eV and atom and averaged over about 0.1 eV, is highest (1.51) at the upper end of that range. Within 1.5 eV of the Fermi level it is lowest (0.066) at +0.95 eV."]}, "run_times": {"this_property": ["Our DFT code, r²SCAN single point with density of states (16 atoms, 243 k-points, 1,445-point k-mesh for the density of states): 46 s on 16 vCPUs (Intel Xeon)."]}}